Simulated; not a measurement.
{"material": "amorphous Si₅₃Al₄₇ oxide", "family": "silicate, aluminate and oxynitride glasses", "design": {"Al": 47, "Mg": 0, "Sr": 0, "La": 0, "Y": 0, "Sc": 0, "Ta": 0, "Ti": 0, "nitrogen": 0}, "nominal_atomic_percent": {"Si": 19.17, "Al": 17.0, "O": 63.83}, "method": "One small cell of this glass, which a learned potential quenched from the melt. r²SCAN in the DFT code relaxed the atoms without spin, in a cell whose volume the potential had set, and HSE06 was run on the result. A gap lies between a cell's highest filled and lowest empty levels at Γ, so tail and defect states count. The formation energy is from the elements' crystals and O₂ and N₂ molecules, with no correction. The quench is many orders of magnitude faster than any real melt's, and the glass has no hydrogen or pores, so a deposited film may be denser or lighter. This composition may crystallise or unmix when it is really melted.", "check_against_measurements": "None of these values has been checked against measurements.", "atoms_in_the_cell": {"Al": 14, "O": 53, "Si": 16}, "shows_crystalline_order": false, "formation_energy_ev_per_atom": -2.979, "r2scan_gap_ev": 4.436, "hse06_gap_ev": 5.55, "relaxation": {"converged": true, "steps": 6, "energy_change_ev": -0.093, "largest_force_left_ev_per_angstrom": 0.06}, "structure_from_the_learned_potential": {"cubic_cell_side_angstrom": 10.41, "positions_angstrom": {"Al": [[7.139, 5.25, 10.189], [4.832, 5.75, 2.122], [0.894, 9.053, 10.028], [3.331, 2.512, 8.493], [8.795, 6.108, 3.168], [0.846, 6.742, 5.409], [4.392, 0.738, 1.812], [2.926, 5.1, 7.79], [1.414, 1.909, 0.931], [2.449, 0.2, 3.383], [0.685, 5.07, 2.605], [4.157, 6.901, 5.295], [5.759, 4.884, 7.612], [9.23, 3.447, 1.032]], "O": [[6.832, 10.123, 4.017], [2.263, 8.422, 0.372], [7.45, 3.595, 0.907], [6.103, 4.41, 5.963], [9.713, 4.407, 7.403], [9.179, 0.856, 4.677], [4.091, 6.084, 6.844], [9.434, 4.7, 2.232], [4.545, 7.477, 10.004], [8.471, 7.457, 2.145], [8.512, 0.665, 10.044], [0.732, 0.32, 0.225], [6.641, 0.755, 8.276], [5.462, 1.977, 1.447], [7.634, 2.038, 2.993], [9.665, 8.82, 0.308], [3.715, 4.683, 1.356], [3.873, 7.424, 2.157], [1.404, 1.164, 4.238], [0.266, 2.936, 5.571], [4.57, 9.709, 0.933], [4.901, 5.871, 4.015], [4.27, 0.196, 3.602], [6.163, 5.86, 1.077], [7.278, 4.159, 8.637], [2.34, 5.259, 9.475], [10.385, 5.95, 4.097], [1.896, 9.022, 3.067], [0.046, 8.134, 6.043], [7.119, 8.357, 10.166], [0.535, 0.364, 6.524], [2.681, 1.173, 1.915], [5.443, 8.937, 8.097], [8.799, 10.254, 2.213], [8.789, 2.036, 7.814], [2.004, 3.327, 7.534], [0.909, 8.927, 8.343], [1.335, 3.845, 1.42], [10.027, 1.913, 1.44], [9.634, 3.579, 9.792], [2.487, 7.017, 4.55], [5.925, 3.908, 3.181], [5.261, 0.299, 6.082], [4.363, 3.937, 8.212], [8.877, 9.77, 7.673], [4.914, 8.413, 4.975], [8.613, 6.242, 10.229], [1.532, 6.46, 2.119], [4.019, 0.956, 8.268], [6.272, 6.32, 8.621], [7.565, 5.715, 4.261], [2.597, 2.712, 10.127], [1.447, 5.42, 6.484]], "Si": [[0.696, 3.945, 6.737], [8.119, 0.57, 3.493], [2.564, 4.312, 0.334], [0.212, 1.324, 5.265], [5.903, 7.816, 9.197], [2.366, 7.518, 2.944], [8.801, 3.544, 8.435], [8.225, 0.648, 8.447], [5.355, 9.915, 4.687], [3.801, 8.345, 0.695], [10.394, 9.353, 7.117], [8.439, 7.683, 0.541], [9.546, 0.323, 0.835], [6.216, 4.916, 4.463], [6.583, 2.877, 2.103], [5.28, 0.12, 7.704]]}}, "structure_relaxed_by_dft": {"cubic_cell_side_angstrom": 10.41, "positions_angstrom": {"Al": [[7.149, 5.271, 10.203], [4.833, 5.818, 2.093], [0.894, 9.045, 10.013], [3.357, 2.511, 8.486], [8.765, 6.111, 3.169], [0.838, 6.735, 5.395], [4.382, 0.756, 1.819], [2.934, 5.112, 7.788], [1.407, 1.92, 0.916], [2.421, 0.212, 3.385], [0.656, 5.099, 2.554], [4.148, 6.896, 5.267], [5.797, 4.869, 7.64], [9.182, 3.402, 1.061]], "O": [[6.817, 10.145, 3.971], [2.259, 8.46, 0.407], [7.417, 3.614, 0.908], [6.087, 4.433, 5.979], [9.724, 4.399, 7.447], [9.14, 0.865, 4.691], [4.047, 6.118, 6.828], [9.412, 4.696, 2.224], [4.53, 7.489, 10.019], [8.479, 7.449, 2.131], [8.5, 0.687, 10.079], [0.731, 0.322, 0.195], [6.651, 0.747, 8.282], [5.421, 2.017, 1.448], [7.674, 2.001, 2.886], [9.658, 8.819, 0.272], [3.753, 4.709, 1.332], [3.867, 7.459, 2.161], [1.353, 1.178, 4.213], [0.248, 2.913, 5.606], [4.586, 9.734, 0.932], [4.907, 5.849, 3.991], [4.25, 0.207, 3.611], [6.209, 5.894, 1.119], [7.289, 4.147, 8.656], [2.345, 5.277, 9.47], [10.387, 5.951, 4.071], [1.871, 9.034, 3.087], [0.047, 8.13, 6.032], [7.11, 8.337, 10.172], [0.531, 0.341, 6.512], [2.665, 1.166, 1.911], [5.437, 8.922, 8.099], [8.873, 10.22, 2.235], [8.809, 2.019, 7.842], [2.016, 3.333, 7.544], [0.949, 8.898, 8.327], [1.36, 3.864, 1.423], [10.048, 1.902, 1.456], [9.625, 3.55, 9.829], [2.476, 7.01, 4.524], [5.978, 3.839, 3.253], [5.285, 0.272, 6.082], [4.368, 3.955, 8.223], [8.908, 9.756, 7.726], [4.915, 8.401, 4.924], [8.626, 6.243, 10.215], [1.527, 6.478, 2.082], [4.031, 0.943, 8.256], [6.255, 6.308, 8.657], [7.551, 5.734, 4.281], [2.61, 2.722, 10.126], [1.421, 5.402, 6.465]], "Si": [[0.694, 3.933, 6.763], [8.132, 0.561, 3.467], [2.581, 4.326, 0.333], [0.183, 1.31, 5.269], [5.895, 7.812, 9.21], [2.351, 7.54, 2.923], [8.809, 3.525, 8.462], [8.237, 0.631, 8.473], [5.357, 9.909, 4.668], [3.801, 8.38, 0.696], [10.4, 9.332, 7.126], [8.441, 7.672, 0.532], [9.56, 0.3, 0.832], [6.219, 4.906, 4.468], [6.571, 2.878, 2.097], [5.3, 0.099, 7.704]]}}, "run_times": ["a learned potential's quench at 7 K/ps in LAMMPS, 4 melts to a run, 4 runs (398 to 401 atoms): 3,450 to 4,175 s each on 4 vCPUs (AMD EPYC).", "a learned potential's quench of 6 small cells in LAMMPS (80 atoms): 237 s on 4 vCPUs (AMD EPYC).", "r²SCAN relaxation, 6 runs (80 to 83 atoms): 13 to 24 s each on 16 vCPUs (AMD EPYC, Intel Xeon).", "r²SCAN single point, 6 runs (80 to 83 atoms): 5 to 9 s each on 16 vCPUs (AMD EPYC, Intel Xeon).", "HSE06 single point, 6 runs (80 to 83 atoms): 13 to 21 s each on 16 vCPUs (AMD EPYC, Intel Xeon)."]}